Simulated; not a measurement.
{"material": "LuRu", "structure_type": "space group Pm-3m", "space_group": "Pm-3m (221)", "method": "Plane-wave PAW DFT, on a perfect, fully ordered crystal. r²SCAN, PBEsol and RPBE each relaxed it at 0 K within its space group, and searched its primitive cell for a lower electronic or magnetic state. Each keeps its own lattice. The main method is r²SCAN, whose lattice and moments any further method takes, with no such search. Spin–orbit coupling is left out unless it's named. The values are thermal means at 295 K over the interpolated bands' Fermi surface, of both spins. ρλ is the resistivity times the mean free path if every state has the same path, and at equal specularity and reflection a lower one usually means that walls and grain boundaries cost less. Its mean is that of the mean conductivity. The ballistic conductance is per area of the named plane. Sheets are counted in the double-zone scheme where the space group sticks bands together. A separate HSE06 run did search for a lower state, and the doubts give its result. These values have no lab check of their own.", "conventional_cell_by_method": {"r²SCAN": {"a_A": 3.3123}, "PBEsol": {"a_A": 3.2857}, "RPBE": {"a_A": 3.3707}}, "primitive_cell_in_r²SCAN": {"vectors_A": [[3.3123, 0.0, 0.0], [0.0, 3.3123, 0.0], [0.0, 0.0, 3.3123]], "fractional_sites": [["Lu", 0.0, 0.0, 0.0], ["Ru", 0.5, 0.5, 0.5]]}, "by_method": {"r²SCAN": {"rho_lambda_1e-16_ohm_m2": 7.02, "ballistic_conductance_1e15_S_m2": {"(001)": 0.984, "(110)": 1.09, "(111)": 1.11, "mean over all planes": 1.07}, "area_of_both_spins_per_A2": 43.5, "mean_speed_1e5_m_s": 7.7, "states_per_eV_and_atom": 0.763}, "PBEsol": {"rho_lambda_1e-16_ohm_m2": 6.54, "ballistic_conductance_1e15_S_m2": {"(001)": 1.07, "(110)": 1.17, "(111)": 1.18, "mean over all planes": 1.15}, "area_of_both_spins_per_A2": 46.7, "mean_speed_1e5_m_s": 7.02, "states_per_eV_and_atom": 1.05}, "RPBE": {"rho_lambda_1e-16_ohm_m2": 6.93, "ballistic_conductance_1e15_S_m2": {"(001)": 0.992, "(110)": 1.1, "(111)": 1.13, "mean over all planes": 1.08}, "area_of_both_spins_per_A2": 44.1, "mean_speed_1e5_m_s": 6.67, "states_per_eV_and_atom": 1.1}, "r²SCAN with spin–orbit coupling": {"rho_lambda_1e-16_ohm_m2": 7.02, "ballistic_conductance_1e15_S_m2": {"(001)": 0.985, "(110)": 1.09, "(111)": 1.11, "mean over all planes": 1.07}, "area_of_both_spins_per_A2": 43.5, "mean_speed_1e5_m_s": 7.52, "states_per_eV_and_atom": 0.803}, "LAK": {"rho_lambda_1e-16_ohm_m2": 7.31, "ballistic_conductance_1e15_S_m2": {"(001)": 0.941, "(110)": 1.05, "(111)": 1.07, "mean over all planes": 1.03}, "area_of_both_spins_per_A2": 41.8, "mean_speed_1e5_m_s": 8.02, "states_per_eV_and_atom": 0.662}, "TASK": {"rho_lambda_1e-16_ohm_m2": 7.04, "ballistic_conductance_1e15_S_m2": {"(001)": 0.972, "(110)": 1.09, "(111)": 1.12, "mean over all planes": 1.07}, "area_of_both_spins_per_A2": 43.5, "mean_speed_1e5_m_s": 8.32, "states_per_eV_and_atom": 0.707}, "HSE06": {"rho_lambda_1e-16_ohm_m2": 7.69, "ballistic_conductance_1e15_S_m2": {"(001)": 0.887, "(110)": 0.997, "(111)": 1.02, "mean over all planes": 0.975}, "area_of_both_spins_per_A2": 39.7, "mean_speed_1e5_m_s": 9.73, "states_per_eV_and_atom": 0.469}}, "mean_rho_lambda": {"range_across_methods_as_percent_of_their_mean": 16.0, "over_copper's_in_the_same_functional": {"r²SCAN": 1.07, "PBEsol": 1.0, "RPBE": 1.0, "r²SCAN with spin–orbit coupling": 1.07, "LAK": 1.11, "TASK": 1.07, "HSE06": 1.17}}, "sheets_in_r²SCAN_at_0_K_with_at_least_1_percent_of_the_area": [{"copies": 1, "form": "open", "percent_of_the_area": 58.0, "mean_speed_1e5_m_s": 7.92}, {"copies": 3, "form": "closed, around holes", "percent_of_the_area": 34.0, "mean_speed_1e5_m_s": 8.51}, {"copies": 3, "form": "closed, around holes", "percent_of_the_area": 8.0, "mean_speed_1e5_m_s": 2.49}], "percent_of_the_projected_states_within_0.1_eV_of_the_Fermi_level_in_r²SCAN": {"Lu s": 6, "Lu p": 2, "Lu d": 28, "Lu f": 1, "Ru s": 4, "Ru p": 3, "Ru d": 56}, "notes_on_the_results": {"doubts": ["In HSE06 the program warned of a possible lower state, with a gap or unpaired spins, though true metals can get that warning too. A search of the primitive cell found none."]}, "run_times": ["r²SCAN relaxation of the crystal, with a search for lower electronic states, in the DFT code (2 atoms): 33 s on 32 vCPUs (AMD EPYC 9755).", "PBEsol relaxation of the crystal, with a search for lower electronic states, in the DFT code (2 atoms): 12 s on 32 vCPUs (AMD EPYC).", "RPBE relaxation of the crystal, with a search for lower electronic states, in the DFT code (2 atoms): 13 s on 32 vCPUs (AMD EPYC).", "r²SCAN Fermi surface, in the DFT code (2 atoms): 7 s on 16 vCPUs (AMD EPYC).", "PBEsol Fermi surface, in the DFT code (2 atoms): 12 s on 16 vCPUs (Intel Xeon).", "RPBE Fermi surface, in the DFT code (2 atoms): 5 s on 16 vCPUs (Intel Xeon 6975P-C).", "r²SCAN with spin–orbit coupling Fermi surface, in the DFT code (2 atoms): 25 s on 16 vCPUs (Intel Xeon).", "LAK Fermi surface, in the DFT code (2 atoms): 5 s on 16 vCPUs (AMD EPYC).", "TASK Fermi surface, in the DFT code (2 atoms): 5 s on 16 vCPUs (AMD EPYC).", "HSE06 Fermi surface, in the DFT code (2 atoms): 37 s on 16 vCPUs (Intel Xeon).", "HSE06 Fermi surface after a search for lower electronic states, in the DFT code (2 atoms): 53 s on 16 vCPUs (Intel Xeon 6975P-C)."]}